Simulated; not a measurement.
{"material": "amorphous Ge₃₄Sb₁₆Te₄₂Se₈", "family": "chalcogenide glasses", "design": {"Ge": 34, "As": 0, "Sb": 16, "Si": 0, "Ga": 0, "chalcogens": {"Te": 84, "Se": 16}}, "nominal_atomic_percent": {"Ge": 34, "Sb": 16, "Te": 42.0, "Se": 8.0}, "method": "One small cell of this glass, which a learned potential quenched from the melt. r²SCAN-D3 in the DFT code relaxed the atoms without spin, in a cell whose volume the potential had set, and HSE06 was run on the result. A gap lies between a cell's highest filled and lowest empty levels at Γ. The gap without tail states leaves about four orbitals per hundred atoms out of each band. The formation energy is from the elements' crystals, with no correction. The quench is many orders of magnitude faster than any real melt's, and the glass has no hydrogen or pores, so a deposited film may be denser or lighter. This composition may crystallise or unmix when it is really melted. In tests r²SCAN-D3 lowered the potential's resting cells by 20 to 75 meV/atom, so the potential's structures are approximate.", "check_against_measurements": "None of these values has been checked against measurements.", "atoms_in_the_cell": {"Ge": 26, "Sb": 12, "Se": 6, "Te": 32}, "shows_crystalline_order": false, "formation_energy_ev_per_atom": 0.015, "r2scan_gap_ev": 0.53, "r2scan_gap_without_tail_states_ev": 1.005, "hse06_gap_ev": 0.74, "hse06_gap_without_tail_states_ev": 1.263, "relaxation": {"converged": true, "steps": 9, "energy_change_ev": -2.042, "largest_force_left_ev_per_angstrom": 0.041}, "structure_from_the_learned_potential": {"cubic_cell_side_angstrom": 13.372, "positions_angstrom": {"Ge": [[6.057, 2.203, 11.432], [8.852, 10.529, 1.702], [4.897, 6.783, 11.472], [10.843, 12.384, 11.578], [13.006, 1.224, 9.0], [7.266, 13.086, 4.135], [3.743, 4.209, 8.728], [1.935, 9.389, 10.949], [8.858, 0.791, 8.734], [11.791, 12.614, 3.718], [0.451, 0.5, 0.149], [13.143, 11.42, 0.258], [12.4, 7.437, 9.67], [0.235, 4.508, 7.065], [4.504, 2.793, 4.405], [7.185, 11.47, 11.306], [8.505, 8.125, 9.413], [2.477, 0.658, 11.886], [12.972, 2.214, 1.777], [9.762, 8.086, 1.499], [0.765, 4.2, 11.791], [12.869, 7.766, 5.305], [0.347, 8.617, 3.0], [8.291, 6.729, 13.149], [4.8, 13.259, 8.703], [6.814, 5.879, 3.252]], "Sb": [[2.78, 12.324, 4.093], [7.567, 4.732, 7.321], [6.432, 8.879, 7.784], [7.115, 0.689, 1.578], [4.339, 4.311, 0.728], [10.15, 3.743, 10.442], [10.358, 11.543, 5.744], [1.328, 6.35, 8.731], [2.88, 8.438, 1.882], [2.859, 11.171, 8.44], [10.601, 4.426, 4.355], [11.304, 3.304, 7.818]], "Se": [[4.871, 13.35, 11.328], [12.873, 9.599, 10.526], [1.45, 12.894, 9.957], [2.951, 2.986, 11.124], [0.145, 11.095, 2.794], [13.248, 5.3, 4.733]], "Te": [[10.569, 7.619, 7.825], [10.298, 12.823, 1.507], [6.424, 11.404, 0.83], [10.69, 3.567, 1.673], [8.024, 10.498, 4.318], [9.615, 7.108, 3.984], [12.318, 7.937, 0.899], [6.07, 2.555, 8.651], [5.046, 0.161, 5.544], [1.157, 12.122, 6.403], [5.257, 6.254, 6.982], [2.256, 2.816, 6.935], [7.681, 5.801, 10.45], [7.241, 3.501, 4.599], [7.402, 4.411, 0.939], [9.309, 9.714, 11.475], [2.149, 6.946, 12.208], [7.18, 11.983, 8.444], [11.194, 12.562, 8.831], [12.32, 1.73, 11.645], [2.443, 10.786, 13.244], [9.26, 0.772, 5.531], [5.119, 9.233, 10.226], [4.315, 1.62, 1.823], [4.043, 9.79, 4.083], [1.136, 4.209, 1.117], [5.982, 7.932, 0.319], [1.862, 8.055, 6.609], [13.298, 1.378, 4.213], [3.968, 5.638, 3.22], [8.52, 0.602, 11.568], [11.464, 5.925, 11.644]]}}, "structure_relaxed_by_dft": {"cubic_cell_side_angstrom": 13.372, "positions_angstrom": {"Ge": [[6.0, 2.277, 11.27], [9.041, 10.517, 1.313], [4.796, 6.773, 11.524], [10.754, 12.331, 11.72], [12.903, 1.127, 8.888], [7.412, 13.093, 4.196], [3.67, 4.118, 8.84], [1.933, 9.604, 10.881], [8.871, 0.789, 8.846], [11.779, 12.614, 3.601], [0.37, 0.481, 13.277], [13.193, 11.247, 0.238], [12.338, 7.51, 9.55], [0.173, 4.562, 7.109], [4.433, 2.744, 4.536], [7.152, 11.518, 11.505], [8.46, 8.258, 9.407], [2.525, 0.682, 11.737], [13.086, 2.297, 1.543], [9.513, 7.95, 1.641], [0.827, 4.411, 11.637], [12.928, 7.768, 5.201], [0.259, 8.563, 2.842], [8.191, 6.447, 13.295], [4.879, 13.141, 8.685], [6.64, 5.833, 3.378]], "Sb": [[3.054, 12.095, 3.922], [7.548, 4.898, 7.422], [6.243, 8.861, 7.814], [7.103, 0.607, 1.536], [4.357, 4.373, 0.939], [10.081, 3.992, 10.294], [10.527, 11.692, 5.811], [1.254, 6.473, 8.621], [2.718, 8.383, 1.628], [2.893, 11.109, 8.398], [10.836, 4.352, 4.183], [11.262, 3.274, 7.761]], "Se": [[4.878, 0.022, 11.388], [12.829, 9.624, 10.504], [1.441, 12.616, 10.085], [3.03, 3.014, 11.11], [0.218, 11.113, 2.798], [0.017, 5.279, 4.657]], "Te": [[10.493, 7.67, 7.731], [10.374, 13.022, 1.443], [6.401, 11.178, 1.137], [10.845, 3.771, 1.403], [8.224, 10.589, 4.493], [9.552, 6.857, 4.113], [12.049, 8.083, 0.833], [6.001, 2.524, 8.402], [5.103, 13.357, 5.512], [1.414, 12.256, 6.246], [5.242, 6.366, 6.91], [2.134, 2.773, 7.085], [7.706, 5.736, 10.396], [7.15, 3.513, 4.797], [7.388, 4.133, 1.169], [9.41, 9.988, 11.945], [2.067, 7.119, 12.095], [7.307, 11.92, 8.586], [10.979, 12.407, 8.954], [12.432, 1.935, 11.503], [2.552, 10.863, 0.1], [9.281, 0.872, 5.672], [5.234, 9.246, 10.45], [4.353, 1.585, 1.86], [3.961, 9.438, 4.061], [1.232, 4.348, 1.019], [5.896, 7.708, 0.545], [1.971, 8.083, 6.398], [13.303, 1.394, 4.011], [3.821, 5.453, 3.498], [8.462, 0.83, 11.709], [11.503, 6.015, 11.587]]}}, "run_times": ["a learned potential's quench at 0.5 K/ps in LAMMPS, 4 melts to a run, 4 runs (400 atoms): 5,956 to 7,638 s each on 4 vCPUs (AMD EPYC).", "a learned potential's quench of 6 small cells in LAMMPS (78 atoms): 205 s on 4 vCPUs (AMD EPYC).", "r²SCAN-D3 relaxation, 6 runs (76 to 84 atoms): 133 to 515 s each on 16 vCPUs (AMD EPYC, Intel Xeon).", "r²SCAN-D3 single point, 6 runs (76 to 84 atoms): 9 to 28 s each on 16 vCPUs (AMD EPYC, Intel Xeon).", "HSE06 single point, 6 runs (76 to 84 atoms): 25 to 77 s each on 16 vCPUs (AMD EPYC, Intel Xeon)."]}